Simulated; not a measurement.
{"formula": "La2(CN2)3", "space_group": "R-3c", "property": "orbital make-up of the electronic states", "method": {"name": "r²SCAN, with Löwdin's projections of the states", "program": "our DFT code", "known_error": "In our tests on 61 crystals, our DFT code and VASP agreed within 0.05 eV on a centre and 1 point on a share nine times in ten, but another choice of orbitals often changes a share by 10 to 60% of itself, and typically moves a centre by 0.1 eV, or by 0.3 for an early metal's d and 0.7 for a metal's p."}, "notes": ["Our DFT code projects the states on free atoms' orbitals, made orthogonal by Löwdin's method, and our own script averages over energy, so counts and shares are approximate.", "A shell's centre is the mean energy of the middle 80% of its filled states, over all its element's atoms, and its marks are the means around their 10% and 90% points. Its count includes its share of the bonds, so a formally empty shell has one too.", "What a shell has below the lowest energy that is counted, as in the 2s bands of N, O and F, is left out, so its count can be short.", "Energies are from the valence-band top, and states are counted down to −12 eV. A shell may have gaps between its marks, so its centre is a mean and needn't be a level. Weight in a distant band can pull a mark far out, and the centre too.", "The shares of the highest filled and the lowest empty state are means over any states that are degenerate with them. Those within 0.3 eV can differ, since a flatter band nearby can outweigh that state.", "The rest of the states lies in shells that aren't named, such as most elements' outer s, or in no orbital, as between the atoms. At the lowest empty state it is so large that the named shells are a poor description. Most metals' empty p shells aren't projected on, so their neighbours' counts and shares take in part of that weight.", "The d shell of La is wide enough to take in part of the neighbours' states, so its weight in the filled states can be too high.", "The f shell of La is empty in the free atom, so its count is mixed in from other states, and its weight in the filled states depends much on the projection.", "r²SCAN puts the empty f levels of La too low, so their share of the lowest empty states can be too high.", "The remaining notes are on the crystal's structure and ground state.", "The gap in r²SCAN is typically 20 to 30% too narrow, by our tests."], "values": {"filled_shells": {"La 5d": {"electrons_per_atom": 1.2, "centre_eV": -3.23, "lower_mark_eV": -5.5, "upper_mark_eV": -0.4}, "La 4f": {"electrons_per_atom": 0.2, "centre_eV": -1.79, "lower_mark_eV": -4.9, "upper_mark_eV": -0.1}, "C 2p": {"electrons_per_atom": 1.9, "centre_eV": -4.19, "lower_mark_eV": -4.8, "upper_mark_eV": -3.7}, "N 2p": {"electrons_per_atom": 3.8, "centre_eV": -2.61, "lower_mark_eV": -5.2, "upper_mark_eV": -0.2}}, "shares_within_0.3_eV_of_the_valence_band_top_percent": {"N 2p": 91, "La 5d": 3, "La 4f": 3, "the rest": 3}, "shares_within_0.3_eV_of_the_conduction_band_bottom_percent": {"La 4f": 44, "La 5d": 31, "C 2p": 14, "N 2p": 4, "the rest": 8}, "shares_of_the_highest_filled_state_percent": {"N 2p": 94, "La 4f": 2, "the rest": 3}, "shares_of_the_lowest_empty_state_percent": {"La 4f": 28, "La 5d": 11, "C 2p": 1, "the rest": 60}}, "structure": {"cell": {"a": 6.986, "c": 30.289}, "sites": [["La", "12c", 0, 0, 0.1603], ["C", "18e", 0.2794, 0, 0.25], ["N", "36f", 0.017, 0.4273, 0.9541]], "relaxed_in": "r²SCAN", "starting_structure": "a guess, made by putting other elements into another crystal's structure, and relaxing or resizing it with learned potentials"}, "ground_state": {"method": "r²SCAN", "program": "our DFT code", "energy_above_hull_meV_per_atom": 47, "magnetic_order": "none"}, "notes_on_the_results": {"notes": ["The remaining notes are on the crystal's structure and ground state.", "The crystal lies 47 meV per atom above another structure of this formula, one built by analogy with a form of Ce₂C₃N₆, in space group C2/m."]}, "run_times": {"this_property": ["Our DFT code, r²SCAN single point with density of states (22 atoms, 5×5×5 k-mesh, 10×10×10 k-mesh for the density of states): 35 s on 16 vCPUs (AMD EPYC)."]}}